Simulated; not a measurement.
{"property": "segregation of a dopant, solute or vacancy to a planar fault", "host": "Ti", "host_structure": "hcp", "fault": "top of the slip by 1/3[-1 2 -1 0] on (1 0 -1 0)", "guest": "W on a site of Ti", "series": ["Guests on sites of Ti at the top of the slip by 1/3[-1 2 -1 0] on (1 0 -1 0) in hcp Ti"], "definition": "A segregation energy is that of the cell with the guest at a site, less that with it at the reference, 11.1 Å from the fault's middle. A negative one means that the fault binds the guest. The crystal has slipped by 0.35 of the vector, where its energy is highest, so a negative one lowers the barrier to slip.", "method": "r²SCAN, with plane waves and PAW, in a fixed periodic cell of 144 sites, in which the faults lie 23 Å apart and the guest 11.0 Å from its images. The learned potential PET-MAD, which knows no charge, relaxed 15 starts, with the guest or its neighbours pushed off each site. r²SCAN relaxed every atom, from each ideal site, keeping each start's symmetry, with each atomic plane's centre held sideways. The plane waves faded out smoothly about a cutoff of 360 eV, with Gaussian smearing of 0.2 eV, and energies are taken to zero width. It was relaxed on 3×3×1 k-points, and its energy is on 6×6×2. The DFT code's search for lower electronic states ran on each final structure, on the coarser mesh, and included magnetic ones. PBEsol and RPBE repeated the main sites as single points on r²SCAN's structures, at 330 and 330 eV. The structures were scaled by 0.989 for PBEsol and 1.011 for RPBE, which brings the pure host to that functional's own volume. There is no spin–orbit coupling, and no vibration or temperature. Neighbours are listed out to 3.51 Å, or to 1.22 times the nearest one's distance if that is more. As the guest left the centre of a far site, it was also pushed that way at each site where it had stayed at the centre, and the opposite way to its move at every site, and relaxed again.", "known_errors": "These segregation energies haven't been checked against measurements. Wider or longer cells, or denser k-meshes, moved the energies of ten substitutional solutes in nonmagnetic elemental metals by 0.005 eV (5%) on average, and at most by 0.02. Larger cells weren't tried in compounds. A search with three times the starts and no symmetry changed one of 13 cases drawn at random, none of them an interstitial, by over 0.01 eV. That was Ni in TiN, by 0.06, which can leave its site in several directions. A metal's expansion is an estimate, corrected by the finer mesh's stress and a guessed stiffness, and can differ by 0.05 Å from its relaxed structure's.", "doubts": ["Some of these results are doubtful; see the notes after them."], "segregation_energy_on_the_site_nearest_the_fault's_middle_eV": {"PBEsol": -0.34, "RPBE": -0.312}, "sites": [{"height_ang": -0.81, "segregation_energy_eV": {"PBEsol": -0.34, "RPBE": -0.312}, "r2SCAN": {"without_the_guest": {"neighbours_ang": "1 Ti at 2.703, 6 Ti at 2.935, 2 Ti at 2.994, 2 Ti at 3.014, 2 Ti at 3.416", "moment_muB": -0.44}, "neighbours_ang": "1 Ti at 2.617, 1 Ti at 2.847, 2 Ti at 2.858, 2 Ti at 2.896, 2 Ti at 2.902, 1 Ti at 2.933, 1 Ti at 2.959, 1 Ti at 3.011", "move_off_the_site_ang": 0.08, "moment_muB": -0.13}}, {"height_ang": -1.85, "segregation_energy_eV": {"PBEsol": -0.264, "RPBE": -0.267}, "r2SCAN": {"without_the_guest": {"neighbours_ang": "1 Ti at 2.703, 2 Ti at 2.801, 2 Ti at 2.898, 6 Ti at 2.935", "moment_muB": 0.41}, "neighbours_ang": "1 Ti at 2.639, 1 Ti at 2.690, 1 Ti at 2.720, 2 Ti at 2.757, 2 Ti at 2.768, 1 Ti at 2.953, 2 Ti at 3.081, 1 Ti at 3.197, 1 Ti at 3.492", "move_off_the_site_ang": 0.33, "moment_muB": 0.0}}, {"height_ang": -3.42, "r2SCAN": {"without_the_guest": {"neighbours_ang": "2 Ti at 2.801, 4 Ti at 2.898, 2 Ti at 2.936, 2 Ti at 2.957, 2 Ti at 2.994", "moment_muB": 0.0}, "neighbours_ang": "2 Ti at 2.716, 1 Ti at 2.804, 1 Ti at 2.863, 1 Ti at 2.889, 1 Ti at 2.902, 2 Ti at 2.944, 2 Ti at 2.957, 1 Ti at 3.081, 1 Ti at 3.091", "move_off_the_site_ang": 0.2, "moment_muB": 0.02}}, {"height_ang": -9.42, "r2SCAN": {"without_the_guest": {"neighbours_ang": "2 Ti at 2.866, 4 Ti at 2.879, 6 Ti at 2.936", "moment_muB": -0.01}, "neighbours_ang": "2 Ti at 2.776, 2 Ti at 2.812, 1 Ti at 2.883, 1 Ti at 2.889, 4 Ti at 2.912, 2 Ti at 3.000", "move_off_the_site_ang": 0.14, "moment_muB": -0.0}}, {"height_ang": 11.1, "role": "the reference", "stands_at_eV": 0.0, "r2SCAN": {"without_the_guest": {"neighbours_ang": "2 Ti at 2.866, 4 Ti at 2.876, 4 Ti at 2.936, 2 Ti at 2.943", "moment_muB": -0.0}, "neighbours_ang": "2 Ti at 2.773, 2 Ti at 2.814, 2 Ti at 2.887, 4 Ti at 2.910, 2 Ti at 3.012", "move_off_the_site_ang": 0.15, "moment_muB": 0.0}}], "clean_fault_r2SCAN": {"energy_mJ_per_m2": 294, "expansion_along_the_normal_ang": 0.18, "volume_for_each_site_ang3": 17.45}, "perfect_crystal_r2SCAN": {"space_group": "P6_3/mmc (194)", "unstrained_cell_to_which_the_indices_refer": {"a_ang": 2.936, "b_ang": 2.936, "c_ang": 4.639, "alpha": 90.0, "beta": 90.0, "gamma": 120.0}, "bulk_modulus_at_fixed_shape_and_sites_GPa": 117}, "structures_r2SCAN": {"about": "The atoms are those nearest the guest, in Å from it, with z along the fault's normal.", "cell_ang": [[5.872, -9.278, 0.0], [5.872, 9.278, 0.0], [0.44, 0.0, 23.067]], "at_a_height_of_-0.81_ang": ["W 0.000 0.000 0.000", "Ti 0.569 0.000 2.554", "Ti -2.847 0.000 0.004", "Ti -0.946 2.227 1.520", "Ti -0.946 -2.227 1.520", "Ti -1.349 2.321 -1.087", "Ti -1.349 -2.321 -1.087", "Ti 1.489 2.285 -0.991", "Ti 1.489 -2.285 -0.991", "Ti -1.361 0.000 -2.598", "Ti 2.959 0.000 0.046", "Ti 1.511 0.000 -2.604", "Ti 2.034 2.314 1.672", "Ti 2.034 -2.314 1.672", "Ti -2.416 0.000 2.651", "Ti 0.076 2.336 -3.586", "Ti 0.076 -2.336 -3.586", "Ti 3.509 0.000 2.685", "Ti 0.099 4.657 -0.026", "Ti 0.099 -4.657 -0.026", "Ti -3.913 -2.320 1.596", "Ti -3.913 2.320 1.596", "Ti 0.508 2.307 4.219", "Ti 0.508 -2.307 4.219", "Ti -4.294 -2.322 -1.062", "Ti -4.294 2.322 -1.062", "Ti -4.319 0.000 -2.606", "Ti -2.855 -2.316 -3.555", "Ti -2.855 2.316 -3.555", "Ti 4.472 0.000 -2.604"], "at_the_reference": ["W 0.000 0.000 0.000", "Ti -0.001 -2.325 -1.511", "Ti -0.001 2.325 -1.511", "Ti 1.454 0.000 -2.408", "Ti -1.457 0.000 -2.408", "Ti 2.881 0.000 0.150", "Ti -2.885 0.000 0.149", "Ti 1.420 -2.329 1.014", "Ti 1.420 2.329 1.014", "Ti -1.423 -2.328 1.014", "Ti -1.423 2.328 1.014", "Ti 1.414 0.000 2.659", "Ti -1.417 0.000 2.658", "Ti 2.939 -2.318 -1.531", "Ti 2.939 2.318 -1.531", "Ti -2.942 -2.318 -1.532", "Ti -2.942 2.318 -1.532", "Ti -0.002 -2.341 3.609", "Ti -0.002 2.341 3.609", "Ti -0.002 4.658 0.164", "Ti -0.002 -4.658 0.164", "Ti 1.461 -2.323 -4.075", "Ti 1.461 2.323 -4.075", "Ti -1.464 -2.323 -4.075", "Ti -1.464 2.323 -4.075", "Ti -0.001 0.000 -4.964", "Ti 4.398 0.000 -2.386", "Ti -4.402 0.000 -2.386", "Ti 4.386 -2.304 1.012", "Ti 4.386 2.304 1.012"]}, "notes_on_the_results": {"doubts": ["r²SCAN gave the host's atoms moments of up to 0.62 μB, though it isn't a magnet, and magnetised the fault even without a guest. It tends to overstate metals' magnetism."]}, "run_times": ["r²SCAN relaxation of the perfect crystal, in the DFT code (2 atoms): 17 s on 8 vCPUs (AMD EPYC).", "r²SCAN single points of the perfect crystal, in the DFT code (18 atoms): 259 s on 8 vCPUs (AMD EPYC).", "r²SCAN relaxations and single points along a slip, in the DFT code, 2 runs (18 atoms): 1,032 to 3,156 s each on 16 vCPUs (AMD EPYC).", "a search of a guest's sites and forms on the learned potential PET-MAD (144 atoms): 62 s on 16 vCPUs (AMD EPYC).", "r²SCAN runs of the wide cell without a guest, in the DFT code, 2 runs (144 atoms): 138 to 595 s each on 16 vCPUs (AMD EPYC, AMD EPYC 9755).", "r²SCAN relaxation and single point of a guest at one site, in the DFT code, 5 runs (144 atoms): 8,056 to 15,423 s each on 32 vCPUs (AMD EPYC 9755, Intel Xeon).", "r²SCAN relaxation and single point of a guest at one site, in the DFT code, 5 runs (144 atoms): 306 to 391 s each on one H100.", "PBEsol search for the perfect crystal's volume, in the DFT code (2 atoms): 5 s on 8 vCPUs (AMD EPYC).", "PBEsol single points on r²SCAN's structures, in the DFT code, 3 runs (144 atoms): 850 to 1,235 s each on 16 vCPUs (AMD EPYC, AMD EPYC 9755).", "RPBE search for the perfect crystal's volume, in the DFT code (2 atoms): 7 s on 8 vCPUs (AMD EPYC).", "RPBE single points on r²SCAN's structures, in the DFT code, 3 runs (144 atoms): 1,086 to 1,792 s each on 16 vCPUs (AMD EPYC, AMD EPYC 9755, Intel Xeon 6975P-C)."]}